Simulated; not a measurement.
{"material": "P6₃/mmc AuSn(10-11) on C2/m CuNbO₃(110)", "family": "metals on semiconductors and insulators", "design": {"substrate": "CuNbO3", "film": "AuSn", "fit": 1}, "method": "One abrupt interface between two stoichiometric slabs in vacuum, at 0 K, with the film strained to the substrate. Indices are on the axes of each space group's standard setting. Each crystal was relaxed beforehand in r²SCAN+rVV10 in VASP. The learned potential PET-MAD ranked its faces and endings, and with D3 chose the arrangement, and but for magnetic metals and some other magnets set the film's thinning and inner displacements and each slab's far face, which DFT holds as they are. r²SCAN+rVV10 in our DFT code (PAW, 480 eV, dipole correction) relaxed up to 6 Å on each side of the interface, and the same atoms of each slab alone, for up to three pairs of endings. The values are those of the pair with the highest work of separation less the cost of its two cuts, which is the potential's less what the bare slabs gain in DFT. That pair's bare film is then compared, by its shape, with a table, made once beforehand, of the substrates that this library's calculations relaxed for the same cut of its face. Here the most like of them lies clearly above the lowest in a cell that tiles this one, of those with no more paired anions. So the film is also started from that lowest slab, strained to fit, and relaxed and run in the same way as the search's. It ends 0.10 J/m² lower, so the work of separation, the film's bare levels and the dipole are that film's. Band edges are those of the unstrained bulk crystals in HSE06, plus any spin–orbit shift, lined up by the atoms' potentials in each slab's middle, and followed to the interface along any field there. The spin–orbit shifts of CuNbO₃ are from r²SCAN in VASP.", "check_against_measurements": {"summary": "The barriers were compared with published measurements on 249 pairs, whatever face was measured and with a pair's two barriers related by its measured gap, and were 0.45 eV off for electrons and 0.53 for holes (root mean square), with the largest misses on wide gaps. Their differences between two substrates under one metal beat predicting none, though for electrons only narrowly without the gaps of over 5 eV, but those between two metals on one substrate didn't: they were 0.44 eV off against 0.38, though 70% of those measured at 0.2 eV or more had the right sign. The works were compared with those of 62 pairs, mostly from liquid drops on ceramics or glass and then raised by 28% (the median by which the solid metals' calculated surface energies exceed their liquids' measured surface tensions), and were 0.76 J/m² too high on average, most of all on nitrides, SiC and diamond, and their differences were worse than predicting none (1.04 against 0.54 J/m²). The dipole is unchecked. Where two metals' barriers were calculated to differ by 0.65 eV or more, the measured difference was typically a third of that, so a ranking of metals is the calculation's, and may not hold in real contacts. The 25 electron barriers that were calculated at 0.6 eV or less, with 1.5 eV or more for holes, were 0.5 eV too low on average. About a fifth of the library was added after this comparison: most of its magnets, ordered alloys and semimetals, every crystal of over 24 atoms, and those with Pr, Nd or a noble gas. Eleven electron barriers with those metals, seven of them Cr's, were then 0.77 eV off, or 0.43 without Cr on BN, which was 2.2 eV too low. Three more were stopped unfinished.", "properties": {"electron barrier": {"bar": "missed, with an error in a change of substrate of 0.63 eV, against a bar of 0.40 and 1.31 for predicting no change", "least_change_taken_as_resolved": "0.65 eV"}, "hole barrier": {"bar": "missed, with an error in a change of substrate of 0.80 eV, against a bar of 0.40 and 1.71 for predicting no change", "least_change_taken_as_resolved": "0.8 eV"}}, "failed": {"a barrier's change between two metals on one substrate": "an error of 0.44 eV, against a bar of 0.40 and 0.38 for predicting no change", "work of separation": "an error in a change of 1.04 J/m², against a bar of 0.45 and 0.54 for predicting no change"}}, "known_limit": "Against measurements of liquid metals on crystals with a gap, this method's works of separation did worse than predicting no change. They are those of ideal, clean faces, and can be many times the measured ones, above all on diamond, SiC and nitrides.", "warnings": ["Nothing tests how far the two crystals would react in time, or whether this interface could be grown. Other faces, endings or oxygen contents can give very different values."], "caution": "Some of these results are doubtful; see the notes after them.", "substrate": {"formula": "CuNbO3", "space_group": "C2/m", "lattice_lengths_A": [9.458, 8.445, 6.685], "face": "(110)", "cells_in_the_ending": 1, "outer_planes_before_relaxing": "O, CuO at 0.5 Å, CuNbO at 0.9 Å, NbO at 1.2 Å", "on_the_relaxed_bare_face": "each element's outermost atom lies at a depth of 0.0 Å for O, 0.4 Å for Cu and 0.8 Å for Nb", "hse06_gap_eV": 2.24, "r2scan_rvv10_gap_without_spin_orbit_coupling_eV": 1.28, "spin_orbit_coupling_included": true, "bare_ionisation_energy_eV": 6.62, "bare_electron_affinity_eV": 4.38}, "film": {"formula": "AuSn", "space_group": "P6_3/mmc", "lattice_lengths_A": [4.334, 4.334, 5.586], "face": "(10-11)", "cells_in_the_ending": 1, "outer_planes_before_relaxing": "Au, AuSn at 1.4 Å, Sn at 1.8 Å", "on_the_relaxed_bare_face": "each element's outermost atom lies at a depth of 0.0 Å for Sn and 0.7 Å for Au", "note": "The lattice lengths are the unstrained crystal's, and the bare levels the strained film's.", "bare_work_function_eV": 4.33}, "fit": "3 cells of AuSn(10-11) on 2 of CuNbO₃(110), with [01-1-1] along [1-12], in 84.7 Å² and 208 atoms; the film is strained by +0.0% and −3.2% in the plane and +2.4% along its normal", "values": {"electron_barrier_eV": 0.29, "hole_barrier_eV": 1.96, "work_of_separation_J_per_m2": 0.63, "shortest_distance_across_A": 2.24, "interface_dipole_eV": -0.34}, "standard_errors": {"electron_barrier_eV": 0.21, "hole_barrier_eV": 0.21, "work_of_separation_J_per_m2": 0.02, "shortest_distance_across_A": 0.05, "interface_dipole_eV": 0.3}, "definitions": {"electron_barrier_eV": "The substrate's conduction edge less the Fermi level.", "hole_barrier_eV": "The Fermi level less the substrate's valence edge.", "work_of_separation_J_per_m2": "The energy to part the interface into two relaxed slabs, with the film still strained.", "shortest_distance_across_A": "The shortest distance between an atom of the substrate and one of the film.", "interface_dipole_eV": "How far joining raises the film's levels against the substrate's, from where a common vacuum level puts them.", "standard_errors": "Rough allowances for tied endings or joined cells, a field in a slab, charge in r²SCAN's bands or a semimetal's gap on the k-mesh. They aren't statistical, and leave out the method's own error."}, "search": ["the learned potential PET-MAD, with D3's dispersion, relaxed 64 placings of 4 pairs of endings, and has a work of separation of 0.76 J/m² for this one, against its own bare slabs", "CuNbO₃ ends, before relaxing and in one cell of its face, in O, CuO at 0.5 Å, CuNbO at 0.9 Å, NbO at 1.2 Å", "AuSn ends, before relaxing and in one cell of its face, in Au, AuSn at 1.4 Å, Sn at 1.8 Å"], "other_endings": ["with AuSn ending in AuSn, Sn at 0.5 Å, Au at 1.8 Å, the search's own cells rank 0.07 J/m² behind in the same DFT, and that pair was taken no further", "with CuNbO₃ ending in O, O at 0.9 Å, CuNbO at 1.4 Å, NbO at 1.7 Å and AuSn ending in AuSn, Sn at 0.5 Å, Au at 1.8 Å, the search's own cells rank 0.09 J/m² behind in the same DFT, and that pair was taken no further", "another pair of endings ties with the first, in this ranking or in the potential's alone, so its values could have come first"], "bonding": "shortest distance across 2.24 Å (Sn–O, the film's atom first); contacts within 1.17 times their covalent radii and 0.7 Å of both atoms' shortest: Sn–O 1.2 per nm² at 2.24 Å, Au–Cu 5.9 per nm² at 2.58–3.03 Å, Sn–Cu 2.4 per nm² at 2.69–2.72 Å, Au–Nb 1.2 per nm² at 3.17 Å", "structure": {"cell_A": [[-6.162, 6.682, 0.0], [-6.518, -6.682, 0.0], [0.0, 0.0, 50.4]], "symbols": "O O Cu Nb O Cu Nb O O O O O O Nb Cu O Nb Cu O O O O Cu Nb O Cu Nb O O O O O O Nb Cu O Nb Cu O O O O Cu Nb O Cu Nb O O O O O O Nb Cu O Nb Cu O O O O Cu Nb O Cu Nb O O O O O O Nb Cu O Nb Cu O O O O Cu Nb O Cu Nb O O O O O O Nb Cu O Nb Cu O O O O Cu Nb O Cu Nb O O O O O O Nb Cu O Nb Cu O O O O Cu Nb O Cu Nb O O O O O O Nb Cu O Nb Cu O O O O Cu Nb O Cu Nb O O O O O O Nb Cu O Nb Cu O O Sn Au Sn Au Sn Au Sn Au Sn Au Sn Au Sn Au Sn Au Sn Au Sn Au Sn Au Sn Au Sn Au Sn Au Sn Au Sn Au Sn Au Sn Au Sn Au Sn Au Sn Au Sn Au Sn Au Sn Au", "substrate_atoms": 160, "positions_from_the_learned_potential_A": [[-10.71, -1.87, 6.51], [-8.37, -3.24, 6.94], [-10.0, -0.26, 6.94], [-3.86, 3.26, 7.4], [-5.6, 2.47, 7.16], [-7.67, -1.56, 7.04], [-7.5, -4.9, 7.68], [-2.98, 1.39, 7.35], [-6.95, 0.06, 7.29], [-3.81, 3.65, 9.2], [-7.51, -4.63, 9.56], [-10.88, -0.51, 10.52], [-8.31, -2.05, 10.86], [-10.33, -2.16, 10.95], [-3.71, 0.95, 11.16], [-5.56, 3.62, 11.24], [-7.42, -3.82, 11.29], [-7.62, -0.47, 11.56], [-2.96, 2.52, 11.72], [-6.98, -5.58, 12.13], [-10.17, -2.01, 12.96], [-7.66, -3.4, 13.35], [-9.36, -0.43, 13.53], [-3.19, 2.92, 13.82], [-4.9, 2.17, 13.86], [-6.95, -1.82, 13.95], [-6.82, -5.36, 14.15], [-2.33, 1.16, 14.22], [-5.99, 6.34, 14.62], [-9.54, -2.97, 15.5], [-6.89, -4.46, 15.89], [-10.09, -0.4, 16.77], [-7.59, -1.91, 17.17], [-9.62, -2.07, 17.24], [-2.96, 1.07, 17.44], [-4.84, 3.76, 17.53], [-6.72, -3.67, 17.57], [-6.89, -0.32, 17.86], [-8.77, -4.03, 18.04], [-6.09, 1.26, 18.43], [-9.45, -1.86, 19.26], [-6.95, -3.25, 19.65], [-8.65, -0.28, 19.83], [-9.0, -3.61, 20.12], [-4.18, 2.32, 20.16], [-6.06, 5.01, 20.25], [-5.92, 1.47, 20.45], [-1.61, 1.31, 20.52], [-11.79, -0.2, 20.91], [-8.83, -2.82, 21.79], [-6.0, 2.37, 22.19], [-9.38, -0.25, 23.07], [-6.87, -1.76, 23.46], [-8.9, -1.92, 23.53], [-2.25, 1.22, 23.74], [-4.12, 3.91, 23.83], [-5.83, 3.16, 23.87], [-12.52, -0.17, 24.16], [-8.06, -3.88, 24.33], [-5.37, 1.41, 24.73], [-8.74, -1.71, 25.56], [-6.06, 3.56, 25.99], [-7.9, -0.13, 26.12], [-8.31, -3.48, 26.38], [-3.5, 2.5, 26.5], [-5.36, 5.16, 26.56], [-5.21, 1.51, 26.71], [-7.42, -5.21, 26.83], [-11.1, -0.06, 27.29], [-8.19, -2.71, 28.16], [-5.21, 2.2, 28.6], [-8.77, -0.69, 30.2], [-5.9, 4.67, 30.1], [-8.23, -2.43, 30.01], [-1.1, 0.8, 31.43], [-3.41, 3.42, 30.52], [-5.22, 2.85, 30.28], [-11.53, -0.42, 30.58], [-7.24, -4.15, 30.66], [-5.07, 1.39, 31.52], [-4.37, -1.87, 6.51], [-8.19, 3.45, 6.94], [-3.66, -0.26, 6.94], [-4.04, -3.42, 7.4], [-5.78, -4.22, 7.16], [-7.49, 5.12, 7.04], [-7.33, 1.79, 7.68], [-9.32, 1.39, 7.35], [-0.61, 0.06, 7.29], [-3.99, -3.03, 9.2], [-7.33, 2.05, 9.56], [-4.54, -0.51, 10.52], [-8.13, 4.63, 10.86], [-3.99, -2.16, 10.95], [-10.05, 0.95, 11.16], [-5.74, -3.07, 11.24], [-7.25, 2.86, 11.29], [-1.28, -0.47, 11.56], [-9.3, 2.52, 11.72], [-6.8, 1.11, 12.13], [-3.83, -2.01, 12.96], [-7.48, 3.28, 13.35], [-3.02, -0.43, 13.53], [-9.53, 2.92, 13.82], [-5.08, -4.51, 13.86], [-6.77, 4.86, 13.95], [-6.64, 1.32, 14.15], [-8.67, 1.16, 14.22], [-6.16, -0.35, 14.62], [-3.2, -2.97, 15.5], [-6.71, 2.22, 15.89], [-3.75, -0.4, 16.77], [-7.41, 4.78, 17.17], [-3.28, -2.07, 17.24], [-9.3, 1.07, 17.44], [-5.02, -2.92, 17.53], [-6.54, 3.01, 17.57], [-0.55, -0.32, 17.86], [-8.6, 2.65, 18.04], [-6.26, -5.43, 18.43], [-3.11, -1.86, 19.26], [-6.77, 3.43, 19.65], [-2.31, -0.28, 19.83], [-8.82, 3.07, 20.12], [-4.36, -4.36, 20.16], [-6.24, -1.67, 20.25], [-6.1, -5.21, 20.45], [-7.95, 1.31, 20.52], [-5.45, -0.2, 20.91], [-8.65, 3.86, 21.79], [-6.18, -4.31, 22.19], [-3.04, -0.25, 23.07], [-6.69, 4.93, 23.46], [-2.56, -1.92, 23.53], [-8.59, 1.22, 23.74], [-4.3, -2.77, 23.83], [-6.01, -3.52, 23.87], [-6.18, -0.17, 24.16], [-7.88, 2.8, 24.33], [-5.55, -5.28, 24.73], [-2.4, -1.71, 25.56], [-6.25, -3.11, 25.95], [-1.59, -0.12, 26.11], [-8.1, 3.23, 26.39], [-9.77, 2.43, 26.45], [-5.48, -1.54, 26.47], [-5.39, -5.09, 26.71], [-7.22, 1.45, 26.85], [-4.56, -0.13, 27.1], [-8.05, 4.12, 28.1], [-5.41, -4.05, 28.4], [-2.01, -0.56, 30.45], [-6.31, -1.91, 30.38], [-8.05, 4.38, 29.96], [-8.16, 0.96, 30.89], [-3.67, -2.8, 30.43], [-5.33, -3.8, 30.2], [-5.8, -0.3, 31.14], [-7.29, 2.66, 30.64], [-10.85, 1.28, 30.82], [-10.23, -2.49, 43.89], [-8.12, -4.43, 43.53], [-3.73, 0.57, 43.45], [-8.11, -1.87, 42.06], [-8.23, -4.32, 40.71], [-3.84, 0.53, 40.5], [-1.75, -1.35, 40.22], [-3.81, 2.85, 38.87], [-3.96, 0.4, 37.53], [-10.27, -1.51, 37.29], [-8.19, -3.34, 36.97], [-1.74, 0.89, 35.75], [-10.42, -1.68, 34.42], [-8.47, -3.57, 33.91], [-4.05, 1.37, 33.5], [-8.22, -0.97, 32.88], [-7.94, 4.19, 43.89], [-5.83, 2.25, 43.53], [-7.96, 0.57, 43.45], [-5.82, 4.81, 42.06], [-5.94, 2.37, 40.71], [-8.07, 0.53, 40.5], [-5.98, -1.35, 40.22], [-8.04, 2.85, 38.87], [-8.15, 0.38, 37.54], [-1.86, -1.47, 37.37], [-5.91, 3.3, 37.05], [-6.06, 0.8, 35.59], [-2.01, -1.69, 34.6], [-6.03, 3.22, 34.22], [-8.14, 1.55, 33.69], [-6.14, 5.6, 32.86], [-6.01, -2.49, 43.89], [-10.06, 2.25, 43.53], [-6.02, -6.12, 43.45], [-3.88, -1.87, 42.06], [-10.17, 2.37, 40.71], [-6.13, -6.15, 40.5], [-10.2, -1.35, 40.22], [-6.11, -3.83, 38.87], [-6.2, -6.36, 37.63], [-6.05, -1.48, 37.32], [-3.98, -3.39, 37.04], [-10.27, 0.79, 35.67], [-6.22, -1.8, 34.5], [-4.16, -3.59, 34.15], [-6.3, -5.26, 33.78], [-4.01, -1.21, 32.85]], "relaxed_positions_A": [[-10.71, -1.87, 6.51], [-8.37, -3.24, 6.94], [-10.0, -0.26, 6.94], [-3.86, 3.26, 7.4], [-5.6, 2.47, 7.16], [-7.67, -1.56, 7.04], [-7.5, -4.9, 7.68], [-2.98, 1.39, 7.35], [-6.95, 0.06, 7.29], [-3.81, 3.65, 9.2], [-7.51, -4.63, 9.56], [-10.88, -0.51, 10.52], [-8.31, -2.05, 10.86], [-10.33, -2.16, 10.95], [-3.71, 0.95, 11.16], [-5.56, 3.62, 11.24], [-7.42, -3.82, 11.29], [-7.62, -0.47, 11.56], [-2.96, 2.52, 11.72], [-6.98, -5.58, 12.13], [-10.17, -2.01, 12.96], [-7.66, -3.4, 13.35], [-9.36, -0.43, 13.53], [-3.19, 2.92, 13.82], [-4.9, 2.17, 13.86], [-6.95, -1.82, 13.95], [-6.82, -5.36, 14.15], [-2.33, 1.16, 14.22], [-5.99, 6.34, 14.62], [-9.54, -2.97, 15.5], [-6.89, -4.46, 15.89], [-10.09, -0.4, 16.77], [-7.59, -1.91, 17.17], [-9.62, -2.07, 17.24], [-2.96, 1.07, 17.44], [-4.84, 3.76, 17.53], [-6.72, -3.67, 17.57], [-6.89, -0.32, 17.86], [-8.77, -4.03, 18.04], [-6.09, 1.26, 18.43], [-9.45, -1.86, 19.26], [-6.95, -3.25, 19.65], [-8.65, -0.28, 19.83], [-9.0, -3.61, 20.12], [-4.18, 2.32, 20.16], [-6.06, 5.01, 20.25], [-5.92, 1.47, 20.45], [-1.61, 1.31, 20.52], [-11.79, -0.2, 20.91], [-8.83, -2.82, 21.79], [-6.0, 2.37, 22.19], [-9.38, -0.25, 23.07], [-6.87, -1.76, 23.46], [-8.9, -1.92, 23.53], [-2.25, 1.22, 23.74], [-4.12, 3.91, 23.83], [-5.83, 3.16, 23.87], [-12.52, -0.17, 24.16], [-8.06, -3.88, 24.33], [-5.37, 1.41, 24.73], [-8.74, -1.71, 25.56], [-6.05, 3.57, 25.98], [-7.91, -0.14, 26.12], [-8.3, -3.47, 26.42], [-3.49, 2.49, 26.46], [-5.36, 5.16, 26.57], [-5.2, 1.54, 26.74], [-7.42, -5.23, 26.8], [-11.12, -0.05, 27.26], [-8.18, -2.75, 28.16], [-5.24, 2.26, 28.56], [-8.66, -0.66, 30.1], [-5.92, 4.72, 30.1], [-8.24, -2.43, 30.05], [-1.08, 0.76, 31.5], [-3.45, 3.51, 30.55], [-5.26, 2.88, 30.29], [-11.56, -0.38, 30.58], [-7.24, -4.17, 30.63], [-5.08, 1.4, 31.47], [-4.37, -1.87, 6.51], [-8.19, 3.45, 6.94], [-3.66, -0.26, 6.94], [-4.04, -3.42, 7.4], [-5.78, -4.22, 7.16], [-7.49, 5.12, 7.04], [-7.33, 1.79, 7.68], [-9.32, 1.39, 7.35], [-0.61, 0.06, 7.29], [-3.99, -3.03, 9.2], [-7.33, 2.05, 9.56], [-4.54, -0.51, 10.52], [-8.13, 4.63, 10.86], [-3.99, -2.16, 10.95], [-10.05, 0.95, 11.16], [-5.74, -3.07, 11.24], [-7.25, 2.86, 11.29], [-1.28, -0.47, 11.56], [-9.3, 2.52, 11.72], [-6.8, 1.11, 12.13], [-3.83, -2.01, 12.96], [-7.48, 3.28, 13.35], [-3.02, -0.43, 13.53], [-9.53, 2.92, 13.82], [-5.08, -4.51, 13.86], [-6.77, 4.86, 13.95], [-6.64, 1.32, 14.15], [-8.67, 1.16, 14.22], [-6.16, -0.35, 14.62], [-3.2, -2.97, 15.5], [-6.71, 2.22, 15.89], [-3.75, -0.4, 16.77], [-7.41, 4.78, 17.17], [-3.28, -2.07, 17.24], [-9.3, 1.07, 17.44], [-5.02, -2.92, 17.53], [-6.54, 3.01, 17.57], [-0.55, -0.32, 17.86], [-8.6, 2.65, 18.04], [-6.26, -5.43, 18.43], [-3.11, -1.86, 19.26], [-6.77, 3.43, 19.65], [-2.31, -0.28, 19.83], [-8.82, 3.07, 20.12], [-4.36, -4.36, 20.16], [-6.24, -1.67, 20.25], [-6.1, -5.21, 20.45], [-7.95, 1.31, 20.52], [-5.45, -0.2, 20.91], [-8.65, 3.86, 21.79], [-6.18, -4.31, 22.19], [-3.04, -0.25, 23.07], [-6.69, 4.93, 23.46], [-2.56, -1.92, 23.53], [-8.59, 1.22, 23.74], [-4.3, -2.77, 23.83], [-6.01, -3.52, 23.87], [-6.18, -0.17, 24.16], [-7.88, 2.8, 24.33], [-5.55, -5.28, 24.73], [-2.4, -1.71, 25.56], [-6.25, -3.1, 25.95], [-1.59, -0.12, 26.1], [-8.1, 3.23, 26.41], [-9.77, 2.42, 26.41], [-5.48, -1.54, 26.48], [-5.39, -5.06, 26.74], [-7.23, 1.45, 26.82], [-4.59, -0.11, 27.09], [-8.04, 4.1, 28.1], [-5.39, -4.05, 28.4], [-2.01, -0.49, 30.36], [-6.31, -1.94, 30.47], [-8.07, 4.44, 29.98], [-8.18, 0.96, 31.01], [-3.67, -2.77, 30.44], [-5.34, -3.8, 30.23], [-5.78, -0.31, 31.17], [-7.29, 2.71, 30.65], [-10.81, 1.29, 30.85], [-10.29, -2.47, 43.93], [-8.18, -4.41, 43.57], [-3.79, 0.59, 43.48], [-8.17, -1.85, 42.1], [-8.29, -4.29, 40.75], [-3.9, 0.55, 40.54], [-1.81, -1.32, 40.26], [-3.87, 2.88, 38.91], [-3.96, 0.43, 37.52], [-10.29, -1.52, 37.3], [-8.23, -3.36, 37.03], [-1.7, 0.85, 35.78], [-10.4, -1.61, 34.37], [-8.43, -3.53, 34.07], [-3.95, 1.43, 33.4], [-8.2, -0.98, 32.86], [-8.0, 4.22, 43.93], [-5.89, 2.28, 43.57], [-8.02, 0.59, 43.48], [-5.87, 4.83, 42.1], [-6.0, 2.39, 40.75], [-8.12, 0.55, 40.54], [-6.03, -1.32, 40.26], [-8.1, 2.88, 38.91], [-8.17, 0.39, 37.57], [-1.9, -1.49, 37.37], [-5.95, 3.26, 37.1], [-6.08, 0.79, 35.57], [-1.97, -1.73, 34.56], [-5.92, 3.2, 34.27], [-8.11, 1.58, 33.66], [-6.12, 5.55, 32.84], [-6.06, -2.47, 43.93], [-10.12, 2.28, 43.57], [-6.08, -6.09, 43.48], [-3.94, -1.85, 42.1], [-10.22, 2.39, 40.75], [-6.19, -6.13, 40.54], [-10.26, -1.32, 40.26], [-6.16, -3.8, 38.91], [-6.2, -6.36, 37.68], [-6.06, -1.46, 37.32], [-4.02, -3.43, 37.08], [-10.28, 0.79, 35.7], [-6.22, -1.79, 34.5], [-4.16, -3.6, 34.18], [-6.31, -5.28, 33.77], [-4.03, -1.16, 32.97]], "largest_force_eV_per_A": 0.067}, "notes_on_the_results": {"warnings": ["Alone, the slab of CuNbO₃ has states deep in its gap, as a face that isn't fully reconstructed does. Its bare levels, the dipole and the work may therefore be far from a real surface's, and so may the line-up where the crystals hardly bond.", "The Fermi level has reached r²SCAN's own conduction band, whose carriers hold it back, so the barriers are less sure. The edges are read just behind the relaxed atoms.", "The joined cell has rearranged, moving an atom of Cu in CuNbO₃ by 1.6 Å, and another search could end elsewhere.", "Alone, the slab of AuSn has rearranged, moving an atom of Sn by 2.9 Å. Its bare levels are that slab's, and the work is measured against it.", "The joined cell is the search's own, and wasn't started again from the lower bare film, so it may not be the lowest. A lower one would have a higher work, and could have another line-up and dipole.", "The comparison with measurements had each search's own bare slabs and joined cell, so it doesn't test a work that is found this way."]}, "run_times": ["structure search with the learned potential PET-MAD and D3 (208 atoms): 732 s on 16 vCPUs (AMD EPYC).", "r²SCAN+rVV10 potentials and edges of a bulk crystal in our DFT code (20 atoms): 20 s on 16 vCPUs (Intel Xeon).", "HSE06 band edges of a bulk crystal in our DFT code (20 atoms): 8 s on 60 vCPUs (AMD EPYC).", "r²SCAN+rVV10 relaxation of a slab in our DFT code, 7 runs (48 to 208 atoms): 72 to 870 s each on 16 vCPUs (AMD EPYC, Intel Xeon).", "r²SCAN+rVV10 single point of a slab in our DFT code, 3 runs (208 atoms): 475 to 745 s each on 60 vCPUs (Intel Xeon).", "r²SCAN+rVV10 single point of a slab in our DFT code, 4 runs (48 to 160 atoms): 72 to 321 s each on 16 vCPUs (AMD EPYC, Intel Xeon).", "r²SCAN+rVV10 relaxation of the film that starts from the table's slab in our DFT code (48 atoms): 115 s on 16 vCPUs (Intel Xeon).", "r²SCAN+rVV10 single point of the film that starts from the table's slab in our DFT code (48 atoms): 170 s on 16 vCPUs (Intel Xeon).", "HSE06 band edges of CuNbO₃, at listed points and over the zone, in our DFT code (20 atoms): 24 s on 16 vCPUs (AMD EPYC)."]}